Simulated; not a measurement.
{"series": "The (001) films of NbAs (TaAs type) whose faces are the two unlike sides of one cut, with the upper ending in Nb, with N on the upper face", "what_changes": "the thickness", "about": "These values are gathered from the members' own records, and the series may have further members that aren't given here. A pair of members is compared in the methods that have both. The methods disagree on it if two put it in opposite orders, each by more than any stated margin, and it's otherwise too close to tell if one is within that margin. Signs are counted likewise. A percentage is null where the mean size is within the margin. Agreement between methods doesn't show that they're right.", "quantities": [{"quantity": "the ballistic conductance per area along [010], in 1/(fΩ m²)", "methods_and_checks": ["Plane-wave DFT in VASP, for perfect, free-standing cuts through the crystal, relaxed in r²SCAN, and scaled to each other method's lattice. The cover has one atom in each repeat of the bare film, or 8.3 per nm². It's perfectly ordered, so it changes the bands but scatters nothing. Its atoms lie 3.5 Å apart, in rows that are 3.5 Å apart and run at 0° to [010] and 90° to [100]. PBEsol+SOC has spin–orbit coupling. Sizes are nominal. The ballistic conductance counts the open channels at 300 K, and isn't a resistivity. It hasn't been checked against measurements."], "members": [{"member": "0.59 nm, of Nb2As2N", "note": "Of the bare film. It has moments in r²SCAN, unlike the bulk in these runs. r²SCAN tends to overestimate a metal's moments, so they may be too large or spurious.", "r²SCAN": 0.788, "PBEsol": 0.779, "RPBE": 0.767, "PBEsol+SOC": 0.78}, {"member": "1.18 nm, of Nb4As4N", "note": "Of the bare film. It has moments in r²SCAN, unlike the bulk in these runs. r²SCAN tends to overestimate a metal's moments, so they may be too large or spurious.", "r²SCAN": 0.311, "PBEsol": 0.348, "RPBE": 0.321, "PBEsol+SOC": 0.347}, {"member": "1.77 nm, of Nb6As6N", "note": "Of the bare film. It has moments in r²SCAN, unlike the bulk in these runs. r²SCAN tends to overestimate a metal's moments, so they may be too large or spurious.", "r²SCAN": 0.264, "PBEsol": 0.292, "RPBE": 0.275, "PBEsol+SOC": 0.287}, {"member": "2.95 nm, of Nb10As10N", "note": "Of the bare film. It has moments in r²SCAN, unlike the bulk in these runs. r²SCAN tends to overestimate a metal's moments, so they may be too large or spurious.", "r²SCAN": 0.187, "PBEsol": 0.202, "RPBE": 0.192, "PBEsol+SOC": 0.198}], "agreement": {"margin": 0.001, "all methods": {"on_each_member's_sign": {"agree": 4, "disagree": 0}, "on_each_pair's_order": {"agree": 6, "disagree": 0}}, "PBEsol against r²SCAN": {"on_each_member's_sign": {"agree": 4, "disagree": 0}, "on_each_pair's_order": {"agree": 6, "disagree": 0}, "mean_difference": 0.0177, "mean_absolute_difference_as_percent_of_the_mean_size": 5.7, "mean_absolute_difference_in_changes_between_members_as_percent_of_their_mean_size": 8.2}, "RPBE against r²SCAN": {"on_each_member's_sign": {"agree": 4, "disagree": 0}, "on_each_pair's_order": {"agree": 6, "disagree": 0}, "mean_difference": 0.00125, "mean_absolute_difference_as_percent_of_the_mean_size": 3.0, "mean_absolute_difference_in_changes_between_members_as_percent_of_their_mean_size": 5.5}, "PBEsol+SOC against r²SCAN": {"on_each_member's_sign": {"agree": 4, "disagree": 0}, "on_each_pair's_order": {"agree": 6, "disagree": 0}, "mean_difference": 0.0155, "mean_absolute_difference_as_percent_of_the_mean_size": 5.0, "mean_absolute_difference_in_changes_between_members_as_percent_of_their_mean_size": 7.8}}}, {"quantity": "the ballistic conductance per area along [100], in 1/(fΩ m²)", "methods_and_checks": ["Plane-wave DFT in VASP, for perfect, free-standing cuts through the crystal, relaxed in r²SCAN, and scaled to each other method's lattice. The cover has one atom in each repeat of the bare film, or 8.3 per nm². It's perfectly ordered, so it changes the bands but scatters nothing. Its atoms lie 3.5 Å apart, in rows that are 3.5 Å apart and run at 0° to [010] and 90° to [100]. PBEsol+SOC has spin–orbit coupling. Sizes are nominal. The ballistic conductance counts the open channels at 300 K, and isn't a resistivity. It hasn't been checked against measurements."], "members": [{"member": "0.59 nm, of Nb2As2N", "note": "Of the bare film. It has moments in r²SCAN, unlike the bulk in these runs. r²SCAN tends to overestimate a metal's moments, so they may be too large or spurious.", "r²SCAN": 0.667, "PBEsol": 0.696, "RPBE": 0.672, "PBEsol+SOC": 0.697}, {"member": "1.18 nm, of Nb4As4N", "note": "Of the bare film. It has moments in r²SCAN, unlike the bulk in these runs. r²SCAN tends to overestimate a metal's moments, so they may be too large or spurious.", "r²SCAN": 0.411, "PBEsol": 0.463, "RPBE": 0.424, "PBEsol+SOC": 0.455}, {"member": "1.77 nm, of Nb6As6N", "note": "Of the bare film. It has moments in r²SCAN, unlike the bulk in these runs. r²SCAN tends to overestimate a metal's moments, so they may be too large or spurious.", "r²SCAN": 0.304, "PBEsol": 0.333, "RPBE": 0.31, "PBEsol+SOC": 0.327}, {"member": "2.95 nm, of Nb10As10N", "note": "Of the bare film. It has moments in r²SCAN, unlike the bulk in these runs. r²SCAN tends to overestimate a metal's moments, so they may be too large or spurious.", "r²SCAN": 0.214, "PBEsol": 0.235, "RPBE": 0.219, "PBEsol+SOC": 0.231}], "agreement": {"margin": 0.001, "all methods": {"on_each_member's_sign": {"agree": 4, "disagree": 0}, "on_each_pair's_order": {"agree": 6, "disagree": 0}}, "PBEsol against r²SCAN": {"on_each_member's_sign": {"agree": 4, "disagree": 0}, "on_each_pair's_order": {"agree": 6, "disagree": 0}, "mean_difference": 0.0327, "mean_absolute_difference_as_percent_of_the_mean_size": 8.2, "mean_absolute_difference_in_changes_between_members_as_percent_of_their_mean_size": 6.3}, "RPBE against r²SCAN": {"on_each_member's_sign": {"agree": 4, "disagree": 0}, "on_each_pair's_order": {"agree": 6, "disagree": 0}, "mean_difference": 0.00725, "mean_absolute_difference_as_percent_of_the_mean_size": 1.8, "mean_absolute_difference_in_changes_between_members_as_percent_of_their_mean_size": 1.7}, "PBEsol+SOC against r²SCAN": {"on_each_member's_sign": {"agree": 4, "disagree": 0}, "on_each_pair's_order": {"agree": 6, "disagree": 0}, "mean_difference": 0.0285, "mean_absolute_difference_as_percent_of_the_mean_size": 7.1, "mean_absolute_difference_in_changes_between_members_as_percent_of_their_mean_size": 6.0}}}, {"quantity": "the adsorption energy over half a molecule, in eV", "methods_and_checks": ["Plane-wave DFT in VASP, for perfect, free-standing cuts through the crystal, relaxed in r²SCAN, and scaled to each other method's lattice. The cover has one atom in each repeat of the bare film, or 8.3 per nm². It's perfectly ordered, so it changes the bands but scatters nothing. Its atoms lie 3.5 Å apart, in rows that are 3.5 Å apart and run at 0° to [010] and 90° to [100]. PBEsol+SOC has spin–orbit coupling. Sizes are nominal. The ballistic conductance counts the open channels at 300 K, and isn't a resistivity. It hasn't been checked against measurements."], "members": [{"member": "0.59 nm, of Nb2As2N", "note": "Of the bare film. It has moments in r²SCAN, unlike the bulk in these runs. r²SCAN tends to overestimate a metal's moments, so they may be too large or spurious.", "r²SCAN": -0.65, "PBEsol": -0.87, "RPBE": -0.43}, {"member": "1.18 nm, of Nb4As4N", "note": "Of the bare film. It has moments in r²SCAN, unlike the bulk in these runs. r²SCAN tends to overestimate a metal's moments, so they may be too large or spurious.", "r²SCAN": -0.65, "PBEsol": -0.85, "RPBE": -0.43}, {"member": "1.77 nm, of Nb6As6N", "note": "Of the bare film. It has moments in r²SCAN, unlike the bulk in these runs. r²SCAN tends to overestimate a metal's moments, so they may be too large or spurious.", "r²SCAN": -0.65, "PBEsol": -0.85, "RPBE": -0.43}, {"member": "2.95 nm, of Nb10As10N", "note": "Of the bare film. It has moments in r²SCAN, unlike the bulk in these runs. r²SCAN tends to overestimate a metal's moments, so they may be too large or spurious.", "r²SCAN": -0.65, "PBEsol": -0.85, "RPBE": -0.43}], "agreement": {"margin": 0.03, "all methods": {"on_each_member's_sign": {"agree": 4, "disagree": 0}, "on_each_pair's_order": {"agree": 0, "disagree": 0, "too_close_to_tell": 6}}, "PBEsol against r²SCAN": {"on_each_member's_sign": {"agree": 4, "disagree": 0}, "on_each_pair's_order": {"agree": 0, "disagree": 0, "too_close_to_tell": 6}, "mean_difference": -0.205, "mean_absolute_difference_as_percent_of_the_mean_size": 31.5, "mean_absolute_difference_in_changes_between_members_as_percent_of_their_mean_size": null}, "RPBE against r²SCAN": {"on_each_member's_sign": {"agree": 4, "disagree": 0}, "on_each_pair's_order": {"agree": 0, "disagree": 0, "too_close_to_tell": 6}, "mean_difference": 0.22, "mean_absolute_difference_as_percent_of_the_mean_size": 33.8, "mean_absolute_difference_in_changes_between_members_as_percent_of_their_mean_size": null}}}]}